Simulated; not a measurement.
{"material": "amorphous Ge₂₇Sb₁₁As₉Se₅₃", "family": "chalcogenide glasses", "design": {"Ge": 27, "As": 9, "Sb": 11, "Si": 0, "Ga": 0, "chalcogens": {"Se": 100}}, "nominal_atomic_percent": {"Ge": 27, "Sb": 11, "As": 9, "Se": 53.0}, "method": "One small cell of this glass, which a learned potential quenched from the melt. r²SCAN-D3 in the DFT code relaxed the atoms without spin, in a cell whose volume the potential had set, and HSE06 was run on the result. A gap lies between a cell's highest filled and lowest empty levels at Γ. The gap without tail states leaves about four orbitals per hundred atoms out of each band. The formation energy is from the elements' crystals, with no correction. The quench is many orders of magnitude faster than any real melt's, and the glass has no hydrogen or pores, so a deposited film may be denser or lighter. This composition may crystallise or unmix when it is really melted. In tests r²SCAN-D3 lowered the potential's resting cells by 20 to 75 meV/atom, so the potential's structures are approximate.", "check_against_measurements": "None of these values has been checked against measurements.", "atoms_in_the_cell": {"As": 7, "Ge": 22, "Sb": 9, "Se": 43}, "shows_crystalline_order": false, "formation_energy_ev_per_atom": -0.137, "r2scan_gap_ev": 1.04, "r2scan_gap_without_tail_states_ev": 1.664, "hse06_gap_ev": 1.36, "hse06_gap_without_tail_states_ev": 2.094, "relaxation": {"converged": true, "steps": 36, "energy_change_ev": -3.03, "largest_force_left_ev_per_angstrom": 0.06}, "structure_from_the_learned_potential": {"cubic_cell_side_angstrom": 13.334, "positions_angstrom": {"As": [[6.551, 11.296, 3.834], [1.66, 13.296, 4.294], [5.789, 0.311, 4.155], [12.381, 9.4, 12.031], [0.939, 10.366, 0.078], [8.835, 11.382, 4.9], [7.608, 11.427, 1.575]], "Ge": [[12.76, 2.106, 6.333], [10.21, 12.777, 0.186], [2.677, 3.142, 8.156], [2.747, 4.888, 10.942], [6.675, 4.599, 1.499], [8.481, 9.128, 5.93], [8.173, 6.226, 11.672], [3.68, 13.302, 2.867], [4.52, 10.948, 13.229], [7.684, 12.374, 10.217], [1.883, 8.359, 4.102], [8.371, 3.383, 3.678], [10.315, 11.897, 8.074], [6.895, 7.123, 8.375], [0.613, 6.389, 0.952], [9.866, 4.859, 9.53], [2.98, 0.895, 6.085], [11.119, 11.49, 11.517], [13.091, 3.926, 12.107], [0.065, 0.553, 1.013], [10.298, 1.473, 10.533], [1.953, 10.92, 10.266]], "Sb": [[4.719, 13.127, 11.658], [3.018, 8.73, 7.294], [10.536, 5.11, 1.153], [12.997, 9.867, 6.191], [10.224, 0.365, 4.012], [9.535, 9.905, 2.759], [8.929, 5.739, 7.171], [5.932, 3.583, 7.301], [3.17, 3.754, 2.22]], "Se": [[7.967, 8.088, 3.847], [6.421, 4.743, 3.871], [11.629, 3.273, 9.407], [4.969, 5.993, 7.583], [11.426, 1.581, 13.081], [6.567, 9.759, 0.185], [7.904, 2.546, 1.46], [5.5, 11.581, 9.717], [2.918, 9.386, 12.17], [8.555, 0.355, 8.416], [4.657, 4.801, 0.312], [0.525, 4.042, 1.39], [3.57, 1.438, 1.049], [11.944, 12.984, 9.728], [4.006, 8.958, 4.932], [10.371, 6.744, 10.913], [1.411, 1.098, 7.953], [0.314, 10.068, 3.682], [11.811, 13.112, 6.006], [8.603, 1.855, 5.457], [1.724, 2.69, 11.466], [8.125, 6.489, 0.781], [3.61, 3.266, 5.869], [4.659, 2.654, 9.385], [0.574, 2.066, 4.061], [0.909, 7.428, 6.155], [11.853, 7.331, 1.541], [13.306, 9.443, 9.859], [7.235, 0.378, 12.131], [10.261, 7.978, 6.987], [6.724, 9.36, 7.484], [11.919, 12.005, 1.774], [4.997, 13.032, 6.372], [10.352, 4.684, 3.71], [0.794, 6.388, 11.878], [3.591, 11.058, 2.084], [2.516, 7.217, 2.117], [1.591, 5.095, 8.705], [9.177, 10.49, 10.426], [1.012, 12.459, 12.286], [1.805, 11.048, 7.079], [8.041, 3.986, 10.874], [6.498, 7.573, 10.722]]}}, "structure_relaxed_by_dft": {"cubic_cell_side_angstrom": 13.334, "positions_angstrom": {"As": [[6.567, 11.504, 3.854], [1.686, 0.028, 4.31], [5.889, 0.558, 4.088], [12.368, 9.516, 11.833], [0.719, 10.481, 0.08], [8.881, 11.767, 4.731], [7.625, 11.359, 1.599]], "Ge": [[12.823, 2.076, 6.387], [10.19, 12.997, 0.226], [2.258, 2.783, 9.169], [2.882, 5.212, 10.978], [6.699, 3.88, 1.143], [8.476, 9.529, 6.459], [8.178, 6.019, 11.722], [3.731, 0.168, 2.911], [4.457, 11.067, 13.279], [7.529, 12.215, 10.147], [1.834, 8.26, 3.992], [8.651, 3.644, 3.791], [10.264, 11.722, 8.022], [6.729, 6.875, 8.505], [0.515, 6.488, 0.744], [9.732, 4.729, 9.491], [3.045, 0.999, 6.069], [10.928, 11.557, 11.553], [13.02, 3.963, 11.782], [0.006, 0.613, 0.809], [10.183, 1.353, 10.484], [2.082, 11.135, 10.182]], "Sb": [[4.643, 13.239, 11.7], [3.549, 8.359, 7.061], [10.519, 5.093, 1.252], [13.33, 9.714, 6.357], [10.434, 0.52, 3.985], [9.387, 9.798, 2.96], [8.853, 5.86, 7.193], [5.591, 3.244, 7.143], [3.083, 4.042, 2.038]], "Se": [[7.802, 8.337, 4.401], [6.455, 4.481, 3.586], [11.361, 3.067, 9.152], [4.803, 5.667, 7.857], [11.512, 1.764, 12.775], [6.377, 9.724, 0.317], [9.09, 2.548, 1.77], [5.277, 11.54, 9.808], [2.892, 9.547, 12.152], [8.367, 0.006, 8.236], [4.381, 5.158, 0.206], [0.374, 4.101, 1.113], [3.834, 1.685, 1.102], [11.817, 12.906, 9.706], [4.13, 8.534, 4.589], [10.42, 6.435, 11.046], [1.409, 0.89, 7.908], [0.373, 10.096, 3.804], [11.864, 13.055, 6.093], [9.121, 2.175, 5.586], [1.897, 2.716, 11.538], [8.033, 6.212, 0.749], [3.438, 3.298, 5.699], [4.592, 2.378, 9.393], [0.599, 2.13, 4.095], [0.855, 7.223, 5.924], [11.895, 7.51, 1.457], [0.161, 9.695, 9.729], [7.211, 0.341, 12.002], [10.206, 7.974, 7.456], [6.186, 9.088, 7.687], [12.039, 11.905, 1.535], [5.223, 0.067, 6.397], [10.288, 5.388, 3.788], [0.84, 6.559, 11.72], [3.533, 11.249, 2.152], [2.441, 7.246, 1.936], [1.442, 4.867, 8.678], [9.055, 10.404, 10.464], [1.191, 12.601, 12.343], [2.294, 10.741, 7.148], [7.93, 3.816, 10.833], [6.547, 7.447, 10.832]]}}, "run_times": ["a learned potential's quench at 0.5 K/ps in LAMMPS, 4 melts to a run, 4 runs (400 atoms): 6,026 to 7,095 s each on 4 vCPUs (AMD EPYC).", "a learned potential's quench of 6 small cells in LAMMPS (81 atoms): 502 s on 4 vCPUs (AMD EPYC).", "r²SCAN-D3 relaxation, 6 runs (79 to 81 atoms): 149 to 314 s each on 16 vCPUs (AMD EPYC).", "r²SCAN-D3 single point, 6 runs (79 to 81 atoms): 11 to 24 s each on 16 vCPUs (AMD EPYC, Intel Xeon).", "HSE06 single point, 6 runs (79 to 81 atoms): 29 to 52 s each on 16 vCPUs (AMD EPYC, Intel Xeon)."]}